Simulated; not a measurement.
{"formula": "KPd2Bi2", "space_group": "C2/m", "property": "Bader charges", "method": {"name": "r²SCAN+rVV10, with Bader's analysis of the density", "program": "our DFT code", "known_error": "In our tests on over 100 crystals, our DFT code's and VASP's mean charges of an element differed by 0.01 e in the median, and by about 0.3 e at most, in perchlorates, where our DFT code's match a calculation with all the electrons."}, "notes": ["A Bader charge is not an oxidation state: in a salt it's usually smaller, and in an alloy it also counts how the atoms share the space.", "Our own script averages the atoms' charges, and gives any maximum of the density on a bond between two like atoms of a non-metal or metalloid to those atoms.", "Electrons between the atoms, as in an electride, count as an atom's unless the density has a maximum there.", "The values leave out spin–orbit coupling."], "values": {"mean_charges_e": {"K": 0.77, "Pd": -0.5, "Bi": 0.12}, "mean_basin_volumes_Å3": {"K": 20.9, "Pd": 23.8, "Bi": 31.9}}, "structure": {"cell": {"a": 11.919, "b": 4.756, "c": 5.005, "beta": 111.17}, "sites": [["K", "2a", 0, 0, 0], ["Pd", "4i", 0.2454, 0, 0.8274], ["Bi", "4i", 0.3517, 0, 0.4104]], "relaxed_in": "r²SCAN+rVV10", "starting_structure": "a guess, made by putting other elements into another crystal's structure, and relaxing or resizing it with learned potentials"}, "ground_state": {"method": "r²SCAN+rVV10", "program": "our DFT code", "energy_above_hull_meV_per_atom": 19, "magnetic_order": "none"}, "run_times": {"this_property": ["Our DFT code, r²SCAN+rVV10 single point with Bader charges (5 atoms, 768 k-points): 6 s on 16 vCPUs (AMD EPYC)."]}}